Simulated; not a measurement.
{"material": "P-4m2 InGaAs₂(001) [zincblende (100)] on P4/nmm CaHCl(001)", "family": "junctions of semiconductors and insulators", "design": {"substrate": "CaHCl", "film": "InGaAs2", "fit": 1}, "method": "One abrupt interface between two stoichiometric slabs in vacuum, at 0 K, with the film strained to the substrate. Indices are on the axes of each space group's standard setting. Each crystal was relaxed beforehand in r²SCAN+rVV10 in VASP. The learned potential PET-MAD ranked its faces and endings, and with D3 chose the arrangement, and but for magnetic metals and some other magnets set the film's thinning and inner displacements and each slab's far face, which DFT holds as they are. r²SCAN+rVV10 in our DFT code (PAW, 480 eV, dipole correction) relaxed up to 6 Å on each side of the interface, and the same atoms of each slab alone, for up to three pairs of endings. The values are those of the pair with the highest work of separation less the cost of its two cuts, which is the potential's less what the bare slabs gain in DFT. Band edges are those of the unstrained bulk crystals in HSE06, plus any spin–orbit shift from r²SCAN in VASP, lined up by the atoms' potentials in each slab's middle, and followed to the interface along any field there.", "check_against_measurements": {"summary": "The valence offsets were compared with published measurements on 103 pairs, whatever face was measured, and the conduction offsets on 40, many of them derived from measured gaps. They were 0.91 and 0.93 eV off (root mean square). Half of the valence offsets were within 0.38 eV, but 19 missed by over 1 eV, and the worst by 3.9 eV. Sorted afterwards, those with a face that is said to be made neutral by a partly filled plane, or with a warning of a field, did no better than predicting no change, and those with a gap of over 6 eV were about 1.2 eV off. The work and the dipole are unchecked. About a fifth of the library was added after this comparison: most of its magnets, ordered alloys and semimetals, every crystal of over 24 atoms, and those with Pr, Nd or a noble gas.", "properties": {"valence offset": {"bar": "missed, with a mean error in a change of 0.92 eV, against a bar of 0.35 and 1.76 for predicting no change", "least_change_taken_as_resolved": "0.95 eV"}, "conduction offset": {"bar": "missed, with a mean error in a change of 0.70 eV, against a bar of 0.35 and 1.42 for predicting no change", "least_change_taken_as_resolved": "0.95 eV"}}}, "warnings": ["Under this face, InGaAs₂'s ordered cell has planes with unlike shares of In and Ga, where a random alloy's are alike. So its bare levels and the values belong to this ordering and ending, and needn't be the alloy's.", "InGaAs₂ is a small ordered cell, which stands for a crystal whose mixed atoms are usually disordered. Its gap and band edges may differ from a random one's by a few tenths of an eV.", "Nothing tests how far the two crystals would react in time, or whether this interface could be grown. Other faces, endings or oxygen contents can give very different values."], "caution": "Some of these results are doubtful; see the notes after them.", "substrate": {"formula": "CaHCl", "space_group": "P4/nmm", "lattice_lengths_A": [3.808, 3.808, 6.808], "face": "(001)", "cells_in_the_ending": 1, "outer_planes_before_relaxing": "Cl, Ca at 1.1 Å, H₂ at 2.4 Å", "on_the_relaxed_bare_face": "each element's outermost atom lies at a depth of 0.0 Å for Cl, 1.1 Å for Ca and 2.5 Å for H", "hse06_gap_eV": 4.92, "r2scan_rvv10_gap_without_spin_orbit_coupling_eV": 4.17, "spin_orbit_coupling_included": false, "bare_ionisation_energy_eV": 7.11, "bare_electron_affinity_eV": 2.19}, "film": {"formula": "InGaAs2", "space_group": "P-4m2", "lattice_lengths_A": [4.129, 4.129, 5.929], "face": "(001)", "cells_in_the_ending": 2, "outer_planes_before_relaxing": "Ga, As₂ at 1.4 Å, In₂ at 3.0 Å", "on_the_relaxed_bare_face": "each element's outermost atom lies at a depth of 0.0 Å for Ga, 0.0 Å for As and 1.7 Å for In", "note": "The lattice lengths are the unstrained crystal's, and the bare levels the strained film's.", "hse06_gap_eV": 0.56, "r2scan_rvv10_gap_without_spin_orbit_coupling_eV": 0.33, "spin_orbit_coupling_included": true, "bare_ionisation_energy_eV": 5.0, "bare_electron_affinity_eV": 4.44}, "fit": "4 cells of InGaAs₂(001) on 5 of CaHCl(001), with [010] along [120], in 72.5 Å² and 154 atoms; the film is strained by +3.1% and +3.1% in the plane and −3.2% along its normal", "values": {"valence_offset_eV": 2.28, "conduction_offset_eV": -2.08, "work_of_separation_J_per_m2": 0.18, "shortest_distance_across_A": 3.32, "interface_dipole_eV": 0.17, "alignment": "straddling (type I), with the lower conduction edge in InGaAs₂ and the higher valence edge in InGaAs₂"}, "standard_errors": {}, "definitions": {"valence_offset_eV": "The film's valence edge less the substrate's.", "conduction_offset_eV": "The film's conduction edge less the substrate's.", "work_of_separation_J_per_m2": "The energy to part the interface into two relaxed slabs, with the film still strained.", "shortest_distance_across_A": "The shortest distance between an atom of the substrate and one of the film.", "interface_dipole_eV": "How far joining raises the film's levels against the substrate's, from where a common vacuum level puts them."}, "search": ["the learned potential PET-MAD, with D3's dispersion, relaxed 32 placings of 2 pairs of endings, and has a work of separation of 0.18 J/m² for this one", "CaHCl ends, before relaxing and in one cell of its face, in Cl, Ca at 1.1 Å, H₂ at 2.4 Å", "InGaAs₂(001) is made neutral by a partly filled outer plane, and ends, before relaxing and in 2 cells of its face, in Ga, As₂ at 1.4 Å, In₂ at 3.0 Å", "InGaAs₂'s indices are on its ordered cell's axes, and its (001) is the (100) face of its parent zincblende"], "other_endings": ["in the same DFT with InGaAs₂ ending in In, As₂ at 1.6 Å, Ga₂ at 3.0 Å, which ranks 0.04 J/m² behind: valence offset +2.74 eV, conduction offset −1.63 eV, dipole +0.31 eV and work of separation 0.21 J/m², with a bare ionisation energy of 4.68 eV for InGaAs₂ and In–Cl nearest across (its joined cell's furthest atom, of In, moved 1.13 Å)"], "bonding": "shortest distance across 3.32 Å (Ga–Cl, the film's atom first); contacts within 1.17 times their covalent radii and 0.7 Å of both atoms' shortest: none", "structure": {"cell_A": [[3.808, 7.615, 0.0], [-7.615, 3.808, 0.0], [0.0, 0.0, 56.0]], "symbols": "Cl Ca H H Ca Cl Cl Ca H H Ca Cl Cl Ca H H Ca Cl Cl Ca H H Ca Cl Cl Ca H H Ca Cl Cl Ca H H Ca Cl Cl Ca H H Ca Cl Cl Ca H H Ca Cl Cl Ca H H Ca Cl Cl Ca H H Ca Cl Cl Ca H H Ca Cl Cl Ca H H Ca Cl Cl Ca H H Ca Cl Cl Ca H H Ca Cl Cl Ca H H Ca Cl Ga As As In In As As Ga Ga As As In In As As Ga Ga As As In In As As Ga Ga As As In In As As Ga Ga As As In In As As Ga Ga As As In In As As Ga Ga As As In In As As Ga Ga As As In In As As Ga", "substrate_atoms": 90, "positions_from_the_learned_potential_A": [[-1.9, 3.81, 6.82], [-3.81, 5.71, 7.97], [-3.81, 3.81, 9.28], [-1.91, 5.71, 9.28], [-1.91, 3.81, 10.59], [-3.81, 5.71, 11.65], [-1.9, 3.81, 13.7], [-3.81, 5.71, 14.76], [-3.81, 3.81, 16.08], [-1.9, 5.71, 16.08], [-1.9, 3.81, 17.4], [-3.81, 5.71, 18.46], [-1.9, 3.81, 20.5], [-3.8, 5.71, 21.59], [-3.8, 3.8, 22.89], [-1.9, 5.71, 22.88], [-1.9, 3.79, 24.22], [-3.78, 5.75, 25.24], [-1.9, 7.62, 6.82], [-3.81, 9.52, 7.97], [-3.81, 7.62, 9.28], [-1.91, 9.52, 9.28], [-1.91, 7.62, 10.59], [-3.81, 9.52, 11.65], [-1.9, 7.62, 13.7], [-3.81, 9.52, 14.76], [-3.81, 7.62, 16.08], [-1.9, 9.52, 16.08], [-1.9, 7.62, 17.4], [-3.81, 9.52, 18.46], [-1.9, 7.62, 20.5], [-3.81, 9.53, 21.58], [-3.8, 7.63, 22.86], [-1.9, 9.52, 22.89], [-1.91, 7.63, 24.23], [-3.85, 9.54, 25.28], [-5.71, 3.81, 6.82], [0.0, 1.91, 7.97], [-0.0, 0.0, 9.28], [-5.71, 5.71, 9.28], [-5.71, 3.81, 10.59], [0.0, 1.9, 11.65], [-5.71, 3.81, 13.7], [0.0, 1.9, 14.76], [0.0, 0.0, 16.08], [-5.71, 5.71, 16.08], [-5.71, 3.81, 17.4], [0.0, 1.9, 18.46], [-5.71, 3.81, 20.5], [-0.0, 1.9, 21.58], [3.8, 7.61, 22.87], [-5.71, 5.71, 22.86], [-5.71, 3.81, 24.2], [0.04, 1.87, 25.27], [1.91, 3.81, 6.82], [0.0, 5.71, 7.97], [-0.0, 3.81, 9.28], [1.9, 5.71, 9.28], [1.9, 3.81, 10.59], [-0.0, 5.71, 11.65], [1.9, 3.81, 13.7], [-0.0, 5.71, 14.76], [0.0, 3.81, 16.08], [1.9, 5.71, 16.08], [1.9, 3.81, 17.4], [-0.0, 5.71, 18.46], [1.9, 3.81, 20.5], [-0.01, 5.71, 21.58], [-0.01, 3.8, 22.87], [1.89, 5.72, 22.88], [-5.71, 7.61, 24.16], [-0.03, 5.66, 25.3], [1.91, 7.62, 6.82], [-3.81, 1.91, 7.97], [-0.0, 7.62, 9.28], [-1.91, 1.91, 9.28], [1.9, 7.62, 10.59], [0.0, 9.52, 11.65], [1.9, 7.62, 13.7], [0.0, 9.52, 14.76], [0.0, 7.62, 16.08], [-1.9, 1.9, 16.08], [1.9, 7.62, 17.4], [0.0, 9.52, 18.46], [1.9, 7.62, 20.5], [0.0, 9.52, 21.58], [-0.0, 7.62, 22.91], [-1.91, 1.9, 22.9], [1.9, 7.61, 24.24], [-0.01, 9.52, 25.37], [-3.7, 6.79, 49.18], [-7.35, 3.86, 49.16], [1.86, 4.01, 49.16], [-2.75, 3.94, 47.52], [-6.55, 5.84, 47.52], [-4.66, 4.88, 45.96], [-0.84, 2.99, 45.96], [-3.7, 6.79, 44.65], [0.11, 4.88, 44.65], [-7.51, 3.93, 43.33], [-5.6, 7.74, 43.33], [-2.75, 3.93, 41.78], [-6.56, 5.84, 41.78], [-4.65, 4.89, 40.23], [-0.84, 2.98, 40.23], [-3.7, 6.79, 38.91], [0.11, 4.88, 38.91], [-7.51, 3.93, 37.59], [-5.6, 7.74, 37.59], [-2.75, 3.93, 36.04], [-6.56, 5.84, 36.04], [-4.65, 4.89, 34.49], [-0.84, 2.98, 34.49], [-3.7, 6.79, 33.17], [0.11, 4.88, 33.17], [-7.52, 3.93, 31.85], [-5.61, 7.72, 31.85], [-2.77, 3.96, 30.3], [1.01, 2.03, 30.27], [-4.64, 4.99, 28.64], [-0.95, 2.91, 28.63], [0.12, 4.95, 28.64], [-1.79, 1.08, 49.18], [-1.64, 5.76, 49.16], [-3.85, 2.11, 49.16], [-4.65, 9.65, 47.52], [-0.84, 7.74, 47.52], [1.05, 6.78, 45.96], [-2.75, 8.71, 45.96], [-1.79, 1.08, 44.65], [-5.6, 2.98, 44.65], [-1.8, 5.84, 43.33], [-3.7, 2.03, 43.33], [-4.65, 9.65, 41.78], [-0.84, 7.74, 41.78], [1.06, 6.79, 40.23], [-2.75, 8.7, 40.23], [-1.79, 1.08, 38.91], [-5.6, 2.98, 38.91], [-1.8, 5.84, 37.59], [-3.7, 2.03, 37.59], [-4.65, 9.65, 36.04], [-0.84, 7.74, 36.04], [1.06, 6.79, 34.49], [-2.75, 8.7, 34.49], [-1.79, 1.08, 33.17], [-5.6, 2.98, 33.17], [-1.8, 5.84, 31.86], [-3.68, 2.04, 31.86], [-4.63, 9.62, 30.3], [-0.8, 7.74, 30.32], [1.2, 6.99, 28.66], [-2.8, 8.45, 28.67], [-5.61, 2.9, 28.71]], "relaxed_positions_A": [[-1.9, 3.81, 6.82], [-3.81, 5.71, 7.97], [-3.81, 3.81, 9.28], [-1.91, 5.71, 9.28], [-1.91, 3.81, 10.59], [-3.81, 5.71, 11.65], [-1.9, 3.81, 13.7], [-3.81, 5.71, 14.76], [-3.81, 3.81, 16.08], [-1.9, 5.71, 16.08], [-1.9, 3.81, 17.4], [-3.81, 5.71, 18.46], [-1.9, 3.81, 20.5], [-3.8, 5.71, 21.56], [-3.8, 3.79, 22.87], [-1.89, 5.71, 22.87], [-1.91, 3.8, 24.18], [-3.78, 5.74, 25.25], [-1.9, 7.62, 6.82], [-3.81, 9.52, 7.97], [-3.81, 7.62, 9.28], [-1.91, 9.52, 9.28], [-1.91, 7.62, 10.59], [-3.81, 9.52, 11.65], [-1.9, 7.62, 13.7], [-3.81, 9.52, 14.76], [-3.81, 7.62, 16.08], [-1.9, 9.52, 16.08], [-1.9, 7.62, 17.4], [-3.81, 9.52, 18.46], [-1.9, 7.62, 20.5], [-3.81, 9.52, 21.56], [-3.8, 7.63, 22.86], [-1.9, 9.52, 22.87], [-1.91, 7.62, 24.19], [-3.84, 9.54, 25.29], [-5.71, 3.81, 6.82], [0.0, 1.91, 7.97], [-0.0, 0.0, 9.28], [-5.71, 5.71, 9.28], [-5.71, 3.81, 10.59], [0.0, 1.9, 11.65], [-5.71, 3.81, 13.7], [0.0, 1.9, 14.76], [0.0, 0.0, 16.08], [-5.71, 5.71, 16.08], [-5.71, 3.81, 17.4], [0.0, 1.9, 18.46], [-5.71, 3.81, 20.5], [-0.0, 1.9, 21.56], [3.8, 7.61, 22.86], [-5.71, 5.71, 22.85], [-5.71, 3.81, 24.16], [0.04, 1.87, 25.28], [1.91, 3.81, 6.82], [0.0, 5.71, 7.97], [-0.0, 3.81, 9.28], [1.9, 5.71, 9.28], [1.9, 3.81, 10.59], [0.0, 5.71, 11.65], [1.9, 3.81, 13.7], [0.0, 5.71, 14.76], [0.0, 3.81, 16.08], [1.9, 5.71, 16.08], [1.9, 3.81, 17.4], [0.0, 5.71, 18.46], [1.9, 3.81, 20.5], [-0.0, 5.71, 21.56], [-0.0, 3.8, 22.87], [1.89, 5.72, 22.87], [-5.71, 7.61, 24.15], [-0.03, 5.65, 25.33], [1.91, 7.62, 6.82], [-3.81, 1.91, 7.97], [-0.0, 7.62, 9.28], [-1.91, 1.91, 9.28], [1.9, 7.62, 10.59], [0.0, 9.52, 11.65], [1.9, 7.62, 13.7], [0.0, 9.52, 14.76], [0.0, 7.62, 16.08], [-1.9, 1.9, 16.08], [1.9, 7.62, 17.4], [0.0, 9.52, 18.46], [1.9, 7.62, 20.5], [-0.0, 9.51, 21.56], [-0.0, 7.62, 22.9], [-1.91, 1.9, 22.88], [1.91, 7.62, 24.2], [-0.02, 9.53, 25.37], [-3.7, 6.79, 49.22], [-7.35, 3.86, 49.2], [1.86, 4.02, 49.21], [-2.75, 3.94, 47.56], [-6.55, 5.84, 47.56], [-4.66, 4.88, 46.0], [-0.84, 3.0, 46.0], [-3.7, 6.79, 44.69], [0.11, 4.89, 44.69], [-7.51, 3.94, 43.37], [-5.6, 7.75, 43.37], [-2.75, 3.94, 41.82], [-6.56, 5.84, 41.82], [-4.65, 4.89, 40.27], [-0.84, 2.99, 40.27], [-3.7, 6.79, 38.95], [0.11, 4.89, 38.95], [-7.51, 3.94, 37.63], [-5.6, 7.75, 37.63], [-2.75, 3.94, 36.08], [-6.56, 5.84, 36.08], [-4.65, 4.89, 34.53], [-0.84, 2.99, 34.53], [-3.7, 6.79, 33.21], [0.11, 4.89, 33.21], [-7.52, 3.94, 31.88], [-5.6, 7.73, 31.88], [-2.76, 3.96, 30.32], [1.02, 2.04, 30.3], [-4.62, 5.01, 28.66], [-0.94, 2.89, 28.64], [0.11, 4.95, 28.57], [-1.79, 1.08, 49.22], [-1.64, 5.76, 49.2], [-3.85, 2.11, 49.21], [-4.65, 9.65, 47.56], [-0.84, 7.75, 47.56], [1.06, 6.79, 46.0], [-2.74, 8.71, 46.0], [-1.79, 1.08, 44.69], [-5.6, 2.98, 44.69], [-1.79, 5.84, 43.37], [-3.7, 2.03, 43.37], [-4.65, 9.65, 41.82], [-0.84, 7.75, 41.82], [1.06, 6.8, 40.27], [-2.75, 8.7, 40.27], [-1.79, 1.08, 38.95], [-5.6, 2.98, 38.95], [-1.79, 5.84, 37.63], [-3.7, 2.03, 37.63], [-4.65, 9.65, 36.08], [-0.84, 7.75, 36.08], [1.06, 6.8, 34.53], [-2.75, 8.7, 34.53], [-1.79, 1.08, 33.21], [-5.6, 2.98, 33.21], [-1.8, 5.85, 31.89], [-3.68, 2.04, 31.89], [-4.64, 9.63, 30.33], [-0.81, 7.74, 30.34], [1.19, 6.99, 28.67], [-2.81, 8.47, 28.69], [-5.61, 2.93, 28.63]], "largest_force_eV_per_A": 0.03}, "notes_on_the_results": {"warnings": ["InGaAs₂'s bare levels, and so the dipole, are those of its partly filled plane, and may be far from a real surface's. So may the line-up, where the crystals hardly bond."]}, "run_times": ["structure search with the learned potential PET-MAD and D3 (154 atoms): 369 s on 16 vCPUs (AMD EPYC).", "r²SCAN+rVV10 potentials and edges of a bulk crystal in our DFT code, 2 runs (4 to 6 atoms): 4 to 6 s each on 16 vCPUs (AMD EPYC).", "HSE06 band edges of a bulk crystal in our DFT code, 2 runs (4 to 6 atoms): 6 to 7 s each on 16 vCPUs (AMD EPYC).", "r²SCAN+rVV10 relaxation of a slab in our DFT code, 5 runs (64 to 154 atoms): 56 to 440 s each on 16 vCPUs (Intel Xeon).", "r²SCAN+rVV10 single point of a slab in our DFT code, 5 runs (64 to 154 atoms): 84 to 591 s each on 16 vCPUs (Intel Xeon)."]}